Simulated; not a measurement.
{"subject": "Diffusion of In along the Σ11 (113)[1-10] symmetric tilt boundary of Rh (fcc)", "series": ["Solutes and the host's own atoms diffusing along the Σ11 (113)[1-10] symmetric tilt boundary of Rh (fcc), in which the moving element changes", "Diffusion of In along grain boundaries of Rh (fcc), in which the boundary changes", "Diffusion of In along the Σ11 (113)[1-10] symmetric tilt boundary of metals, in which the host changes"], "method": "Plane-wave PAW r²SCAN, at a cutoff of 450 eV, with no spin–orbit coupling, zero-point energy, tunnelling or entropy. The periodic cell has 168 sites and one defect, 8.9 Å from its images. Its size is fixed, as are the atoms at its second boundary, 13.9 Å away. The perfect crystal's cell has 108 sites, and meshes that are about as dense. A learned potential proposed the defect's forms and the hops between them, some of several atoms at once, within about 4.5 Å of the boundary. An optimiser of ours then relaxed on r²SCAN's forces the forms that might be lowest, and the forms and saddles of the lowest routes, aiming at 0.03 eV/Å, on 5 k-points and with a Gaussian smearing of 0.25 eV. Those runs had no spin. It passed by those of the host's hops that the potential, corrected by the case's DFT results, put about 0.3 eV or more under their route's top. Hops in which atoms pass from site to site in a ring round the cell were left out. Each relaxed hop was traced from end to end, in steps that move no atom by more than about 1 Å, so a short one may have no points but its ends and its top. No frequencies were calculated. Each energy is a single point on 24 k-points, with a search for lower electronic states, extrapolated from a smearing of 0.15 eV. There the program solves a few k-points and interpolates to the rest, and the search's trials take a coarser mesh. The other methods are such single points on r²SCAN's deciding structures, on 24 k-points, scaled to their own volume of Rh: PBEsol (360 eV, lengths × 0.9943) and RPBE (360 eV, lengths × 1.0142). Lengths, charges and moments are r²SCAN's. A route is a chain of hops that carries In on without end, at least partly along the named direction, and its migration barrier is its highest point over that defect's lowest form. A guest and its vacancy or extra atom travel together, within about half the cell's width, so routes on which they part are left out. Each activation energy counts from the lowest state in its own cell, so where the boundary binds the mover it can have a higher one than the crystal and still carry more. An activation energy adds the cost of forming that defect from the lowest state of In in the same cell, with the host's atoms taken from or given to the perfect crystal.", "known_errors": "In random cases without a gap, a second search, twice as hard and on another potential, changed the easiest direction's value by 0.03 eV on average (2% of the mean value), and by over 0.1 eV in 4 of 32, and the other direction's by 0.02 eV on average (1% of the mean value), and by over 0.1 eV in 3 of 32. In tests, mostly of metals' grain boundaries, a new search in a cell of about twice the area changed the easiest direction's value by 0.15 eV on average (8% of the mean value), and by over 0.1 eV in 7 of 12, and the other direction's by 0.13 eV on average (6% of the mean value), and by over 0.1 eV in 3 of 11. One ordered boundary or interface at 0 K isn't a real one, which is more disordered and has many routes.", "lab_check": "This sort missed its lab check, of activation energies in metals. Differences between guests in one metal were off by 0.41 eV, or 148% of their measured size. Differences between metals' self-diffusion were off by 0.50 eV, or 54% of their measured size. Most guests' measurements are of the triple product, which includes segregation, and were compared with the route's top over the guest in the perfect crystal. The median of three of our higher-energy boundaries stood for a polycrystal. Each was taken in its easiest direction, though a real polycrystal needs the harder ones too.", "clean_boundary": {"method": "r²SCAN", "crystal": "fcc", "sigma": 11, "disorientation_deg": 50.48, "energy_J_m2": 0.515, "excess_volume_A": 0.12, "work_of_separation_J_m2": 4.86, "roomiest_hole_radius_A": 2.05, "roomiest_hole_radius_in_the_bulk_A": 1.9, "repeat_in_coincidence_cells": 1, "found_by": "A search of 3,020 trials on interatomic potentials, ranked by the learned PET-MAD, varied the grains' slide, the boundary's number of atoms and its repeat, at the crystal's composition. r²SCAN relaxed the lowest candidates, and this is the lowest of those that ended soundly, or the simplest that ties with it."}, "in_the_perfect_crystal": [{"defect": "In on a site", "searched": {"PET-MAD": {"starts": 5, "forms": 1}, "r²SCAN": {"forms": 1}}, "forms": [{"form": "A", "In": {"neighbours_A": {"Rh": [2.73, 2.74, 2.74, 2.74, 2.74, 2.74, 2.74, 2.74, 2.74, 2.74, 2.74, 2.74]}, "next_atom_beyond_those_A": 3.79, "Voronoi_volume_A3": 14.5, "from_the_nearest_Rh_site_A": 0.0, "Bader_charge_e": 0.82}, "over_the_lowest_form_eV": {"r²SCAN": 0.0}}], "lowest_form_over_the_lowest_state_of_In_here_eV": {"r²SCAN": 0.0, "PBEsol": 0.0, "RPBE": 0.0}}, {"defect": "In in place of Rh, with one Rh vacancy", "searched": {"PET-MAD": {"starts": 20, "forms": 4, "paths": 9}, "r²SCAN": {"forms": 2, "paths": 2, "further_tops_looked_at": 1}}, "forms": [{"form": "A", "In": {"neighbours_A": {"Rh": [2.68, 2.68, 2.68, 2.68, 2.73, 2.73, 2.8, 2.8, 2.8, 2.8, 2.86]}, "next_atom_beyond_those_A": 3.65, "Voronoi_volume_A3": 15.9, "from_the_nearest_Rh_site_A": 0.16, "Bader_charge_e": 0.79}, "emptiest_Rh_site_before_it_was_emptied": {"neighbours_A": {"Rh": [2.69, 2.69, 2.69, 2.69, 2.69, 2.69, 2.69, 2.69, 2.69, 2.69, 2.69, 2.69]}, "next_atom_beyond_those_A": 3.8, "Voronoi_volume_A3": 13.7}, "nearest_atom_to_that_site_now_A": 2.53, "In_to_that_A": 2.53, "over_the_lowest_form_eV": {"r²SCAN": 0.0}}, {"form": "B", "In": {"neighbours_A": {"Rh": [2.73, 2.73, 2.73, 2.73, 2.74, 2.74, 2.74, 2.74, 2.74, 2.74, 2.76, 2.76]}, "next_atom_beyond_those_A": 3.78, "Voronoi_volume_A3": 14.5, "from_the_nearest_Rh_site_A": 0.01, "Bader_charge_e": 0.81}, "emptiest_Rh_site_before_it_was_emptied": {"neighbours_A": {"Rh": [2.69, 2.69, 2.69, 2.69, 2.69, 2.69, 2.69, 2.69, 2.69, 2.69, 2.69, 2.69]}, "next_atom_beyond_those_A": 3.8, "Voronoi_volume_A3": 13.7}, "nearest_atom_to_that_site_now_A": 2.6, "In_to_that_A": 4.64, "over_the_lowest_form_eV": {"r²SCAN": 0.25}}], "lowest_form_over_the_lowest_state_of_In_here_eV": {"r²SCAN": 1.55, "PBEsol": 1.74, "RPBE": 1.43}, "main_hops": [{"hop": 1, "between_forms": ["A", "A"], "atoms_that_move_A": [["In", 2.37]], "In_at_the_top": {"neighbours_A": {"Rh": [2.51, 2.51, 2.51, 2.51, 2.97, 2.97, 2.97, 2.97]}, "next_atom_beyond_those_A": 3.53, "Voronoi_volume_A3": 17.9, "Bader_charge_e": 0.83}, "top_over_its_two_ends_eV": {"r²SCAN": [0.83, 0.83]}, "top_over_the_lowest_form_eV": {"r²SCAN": 0.83}}, {"hop": 2, "between_forms": ["A", "B"], "atoms_that_move_A": [["Rh", 2.57]], "Rh_at_the_top": {"neighbours_A": {"Rh": [2.46, 2.46, 2.46, 2.47]}, "next_atom_beyond_those_A": 2.9, "Voronoi_volume_A3": 17.2, "Bader_charge_e": 0.06}, "top_over_its_two_ends_eV": {"r²SCAN": [1.88, 1.63]}, "top_over_the_lowest_form_eV": {"r²SCAN": 1.88}}], "lowest_route_in_any_direction": {"hops_in_a_repeat": 7, "repeat_A": 2.69, "highest_hop": 2, "migration_barrier_eV": {"r²SCAN": 1.88, "PBEsol": 2.02, "RPBE": 1.74}}}, {"defect": "In as an interstitial, or on a site beside an interstitial Rh atom", "not_calculated": "The learned potential put this defect's forms, and any routes that it found, over 1 eV above another's."}], "at_the_boundary": [{"defect": "In on a site", "searched": {"PET-MAD": {"starts": 20, "forms": 4}, "r²SCAN": {"forms": 3}}, "forms": [{"form": "A", "In": {"height_A": 0.0, "neighbours_A": {"Rh": [2.74, 2.74, 2.75, 2.75, 2.76, 2.76, 2.76, 2.76, 2.82, 2.82, 2.82, 2.82]}, "next_atom_beyond_those_A": 3.78, "Voronoi_volume_A3": 15.4, "from_the_nearest_Rh_site_A": 0.05, "Bader_charge_e": 0.8}, "over_the_lowest_form_eV": {"r²SCAN": 0.0}}], "lowest_form_over_the_lowest_state_of_In_here_eV": {"r²SCAN": 0.0, "PBEsol": 0.0, "RPBE": 0.0}}, {"defect": "In in place of Rh, with one Rh vacancy", "searched": {"PET-MAD": {"starts": 103, "forms": 77, "paths": 275}, "r²SCAN": {"forms": 12, "paths": 10, "further_tops_looked_at": 1}}, "forms": [{"form": "A", "In": {"height_A": 0.65, "neighbours_A": {"Rh": [2.62, 2.67, 2.67, 2.78, 2.78, 2.88, 2.89, 2.99, 3.16, 3.16, 3.29, 3.29]}, "next_atom_beyond_those_A": 3.61, "Voronoi_volume_A3": 18.3, "from_the_nearest_Rh_site_A": 0.62, "Bader_charge_e": 0.84}, "emptiest_Rh_site_before_it_was_emptied": {"height_A": 1.27, "neighbours_A": {"Rh": [2.53, 2.65, 2.65, 2.65, 2.65, 2.66, 2.69, 2.69, 2.74, 2.74, 2.74]}, "next_atom_beyond_those_A": 3.69, "Voronoi_volume_A3": 14.1}, "nearest_atom_to_that_site_now_A": 1.92, "In_to_that_A": 1.92, "over_the_lowest_form_eV": {"r²SCAN": 0.0}}, {"form": "B", "In": {"height_A": 1.22, "neighbours_A": {"Rh": [2.57, 2.64, 2.65, 2.71, 2.71, 2.76, 2.82, 2.83, 2.88, 2.95]}, "next_atom_beyond_those_A": 3.4, "Voronoi_volume_A3": 16.6, "from_the_nearest_Rh_site_A": 0.25, "Bader_charge_e": 0.79}, "emptiest_Rh_site_before_it_was_emptied": {"height_A": 1.27, "neighbours_A": {"Rh": [2.53, 2.65, 2.65, 2.65, 2.65, 2.66, 2.69, 2.69, 2.74, 2.74, 2.74]}, "next_atom_beyond_those_A": 3.69, "Voronoi_volume_A3": 14.1}, "nearest_atom_to_that_site_now_A": 2.42, "In_to_that_A": 2.44, "over_the_lowest_form_eV": {"r²SCAN": 0.43}}, {"form": "C", "In": {"height_A": 0.05, "neighbours_A": {"Rh": [2.71, 2.71, 2.74, 2.74, 2.77, 2.78, 2.79, 2.79, 2.8, 2.81, 2.81]}, "next_atom_beyond_those_A": 3.77, "Voronoi_volume_A3": 16.2, "from_the_nearest_Rh_site_A": 0.08, "Bader_charge_e": 0.76}, "emptiest_Rh_site_before_it_was_emptied": {"height_A": 1.27, "neighbours_A": {"Rh": [2.53, 2.65, 2.65, 2.65, 2.65, 2.66, 2.69, 2.69, 2.74, 2.74, 2.74]}, "next_atom_beyond_those_A": 3.69, "Voronoi_volume_A3": 14.1}, "nearest_atom_to_that_site_now_A": 2.45, "In_to_that_A": 2.67, "over_the_lowest_form_eV": {"r²SCAN": 0.44}}, {"form": "D", "In": {"height_A": 1.22, "neighbours_A": {"Rh": [2.57, 2.71, 2.71, 2.72, 2.73, 2.73, 2.75, 2.75, 2.77, 2.78, 2.78]}, "next_atom_beyond_those_A": 3.67, "Voronoi_volume_A3": 15.0, "from_the_nearest_Rh_site_A": 0.05, "Bader_charge_e": 0.78}, "emptiest_Rh_site_before_it_was_emptied": {"height_A": 1.27, "neighbours_A": {"Rh": [2.53, 2.65, 2.65, 2.65, 2.65, 2.66, 2.69, 2.69, 2.74, 2.74, 2.74]}, "next_atom_beyond_those_A": 3.69, "Voronoi_volume_A3": 14.1}, "nearest_atom_to_that_site_now_A": 2.39, "In_to_that_A": 3.66, "over_the_lowest_form_eV": {"r²SCAN": 0.74}}, {"form": "E", "In": {"height_A": 1.17, "neighbours_A": {"Rh": [2.55, 2.69, 2.7, 2.71, 2.73, 2.75, 2.78, 2.81, 2.81, 2.82]}, "next_atom_beyond_those_A": 3.52, "Voronoi_volume_A3": 16.5, "from_the_nearest_Rh_site_A": 0.15, "Bader_charge_e": 0.77}, "emptiest_Rh_site_before_it_was_emptied": {"height_A": 0.0, "neighbours_A": {"Rh": [2.69, 2.69, 2.72, 2.72, 2.72, 2.72, 2.74, 2.74, 2.74, 2.74, 2.74, 2.74]}, "next_atom_beyond_those_A": 3.84, "Voronoi_volume_A3": 14.5}, "nearest_atom_to_that_site_now_A": 2.6, "In_to_that_A": 2.6, "over_the_lowest_form_eV": {"r²SCAN": 0.8}}, {"form": "F", "In": {"height_A": 1.22, "neighbours_A": {"Rh": [2.58, 2.71, 2.72, 2.72, 2.73, 2.73, 2.76, 2.77, 2.77, 2.77, 2.79]}, "next_atom_beyond_those_A": 3.67, "Voronoi_volume_A3": 15.1, "from_the_nearest_Rh_site_A": 0.04, "Bader_charge_e": 0.79}, "emptiest_Rh_site_before_it_was_emptied": {"height_A": 0.0, "neighbours_A": {"Rh": [2.69, 2.69, 2.72, 2.72, 2.72, 2.72, 2.74, 2.74, 2.74, 2.74, 2.74, 2.74]}, "next_atom_beyond_those_A": 3.84, "Voronoi_volume_A3": 14.5}, "nearest_atom_to_that_site_now_A": 2.62, "In_to_that_A": 4.68, "over_the_lowest_form_eV": {"r²SCAN": 0.98}}], "lowest_form_over_the_lowest_state_of_In_here_eV": {"r²SCAN": 0.98, "PBEsol": 1.13, "RPBE": 0.88}, "main_hops": [{"hop": 1, "between_forms": ["B", "B"], "atoms_that_move_A": [["In", 2.2]], "In_at_the_top": {"height_A": 1.05, "neighbours_A": {"Rh": [2.53, 2.56, 2.59, 2.68, 2.68, 2.92, 2.92, 3.02, 3.03]}, "next_atom_beyond_those_A": 3.56, "Voronoi_volume_A3": 17.7, "Bader_charge_e": 0.8}, "top_over_its_two_ends_eV": {"r²SCAN": [0.18, 0.18]}, "top_over_the_lowest_form_eV": {"r²SCAN": 0.61}}, {"hop": 2, "between_forms": ["A", "D"], "atoms_that_move_A": [["Rh", 2.62]], "Rh_at_the_top": {"height_A": 1.13, "neighbours_A": {"Rh": [2.46, 2.52, 2.56, 2.76, 2.8, 2.82, 3.07], "In": [2.56]}, "next_atom_beyond_those_A": 3.17, "Voronoi_volume_A3": 16.9, "Bader_charge_e": -0.06}, "top_over_its_two_ends_eV": {"r²SCAN": [1.47, 0.72]}, "top_over_the_lowest_form_eV": {"r²SCAN": 1.47}}, {"hop": 3, "between_forms": ["E", "C"], "atoms_that_move_A": [["In", 2.53]], "In_at_the_top": {"height_A": 0.72, "neighbours_A": {"Rh": [2.5, 2.5, 2.52, 2.6, 2.88, 2.89, 2.93]}, "next_atom_beyond_those_A": 3.38, "Voronoi_volume_A3": 18.5, "Bader_charge_e": 0.8}, "top_over_its_two_ends_eV": {"r²SCAN": [0.74, 1.11]}, "top_over_the_lowest_form_eV": {"r²SCAN": 1.54}}, {"hop": 4, "between_forms": ["B", "one that isn't listed"], "atoms_that_move_A": [["Rh", 2.69]], "Rh_at_the_top": {"height_A": 0.68, "neighbours_A": {"Rh": [2.34, 2.46, 2.52, 2.74, 2.92], "In": [2.9]}, "next_atom_beyond_those_A": 3.19, "Voronoi_volume_A3": 18.2, "Bader_charge_e": 0.04}, "top_over_the_lowest_form_eV": {"r²SCAN": 2.18}}, {"hop": 5, "between_forms": ["B", "F"], "atoms_that_move_A": [["Rh", 2.64]], "Rh_at_the_top": {"height_A": 0.75, "neighbours_A": {"Rh": [2.4, 2.42, 2.45, 2.62, 2.79, 2.82, 2.85]}, "next_atom_beyond_those_A": 3.35, "Voronoi_volume_A3": 17.5, "Bader_charge_e": 0.04}, "top_over_its_two_ends_eV": {"r²SCAN": [1.76, 1.21]}, "top_over_the_lowest_form_eV": {"r²SCAN": 2.19}}], "lowest_route_along_[1-10]": {"hops_in_a_repeat": 5, "repeat_A": {"[1-10]": 2.69, "[33-2]": 0.0}, "highest_hop": 2, "migration_barrier_eV": {"r²SCAN": 1.47, "PBEsol": 1.55, "RPBE": 1.38}}, "lowest_route_along_[33-2]": {"hops_in_a_repeat": 10, "repeat_A": {"[1-10]": 1.34, "[33-2]": 4.46}, "highest_hop": 5, "migration_barrier_eV": {"r²SCAN": 2.19, "PBEsol": 2.35, "RPBE": 2.02}}}, {"defect": "In as an interstitial, or on a site beside an interstitial Rh atom", "not_calculated": "The learned potential put this defect's forms, and any routes that it found, over 1 eV above another's."}], "result": {"in the perfect crystal": {"carried_in_r²SCAN_by": "In in place of Rh, with one Rh vacancy", "activation_energy_eV": {"r²SCAN": 3.43, "PBEsol": 3.76, "RPBE": 3.17}}, "along [1-10]": {"carried_in_r²SCAN_by": "In in place of Rh, with one Rh vacancy", "activation_energy_eV": {"r²SCAN": 2.45, "PBEsol": 2.68, "RPBE": 2.26}}, "along [33-2]": {"carried_in_r²SCAN_by": "In in place of Rh, with one Rh vacancy", "activation_energy_eV": {"r²SCAN": 3.17, "PBEsol": 3.47, "RPBE": 2.91}}, "segregation_energy_eV_negative_if_bound": {"r²SCAN": -0.35, "PBEsol": -0.38, "RPBE": -0.34}, "easiest_top_over_the_lowest_state_in_the_perfect_crystal_eV": {"r²SCAN": 2.1, "PBEsol": 2.31, "RPBE": 1.93}, "easiest_direction_less_the_perfect_crystal_eV": {"r²SCAN": -0.98, "PBEsol": -1.08, "RPBE": -0.9}, "agreement": "The methods agree on the sign. In r²SCAN, PBEsol and RPBE the activation energy is lower along the boundary. They span 0.18 eV, or 17% of the largest.", "with_the_segregation_energy_counted": {"about": "That difference plus the segregation energy is the change in the activation energy of the flux of In, while it's dilute and in equilibrium with the perfect crystal. A strongly bound one soon fills its sites, and then gains less.", "easiest_direction_less_the_perfect_crystal_eV": {"r²SCAN": -1.33, "PBEsol": -1.46, "RPBE": -1.24}, "agreement": "The methods agree on the sign. In r²SCAN, PBEsol and RPBE that flux has a lower activation energy along the boundary. They span 0.22 eV, or 15% of the largest."}, "log10_rates": {"about": "The common logarithm of (kT/h) exp(−E/kT), per second, with that activation energy as E. The prefactor is assumed, and entropies and correlation are left out, so it may be off by a few powers of ten.", "at_100_C": {"easiest direction": {"r²SCAN": -20.2, "PBEsol": -23.3, "RPBE": -17.6, "spread": 5.7}, "perfect crystal": {"r²SCAN": -33.4, "PBEsol": -37.9, "RPBE": -29.9, "spread": 8.0}}, "at_400_C": {"easiest direction": {"r²SCAN": -5.2, "PBEsol": -6.9, "RPBE": -3.8, "spread": 3.1}, "perfect crystal": {"r²SCAN": -12.5, "PBEsol": -15.0, "RPBE": -10.6, "spread": 4.4}}}}, "structures": {"of": "In in place of Rh, with one Rh vacancy, at the boundary, relaxed in r²SCAN", "cell_A": [[9.4061, 4.4566, 0.0], [0.0, 8.9132, 0.0], [0.0, 0.0, 27.7499]], "boundary_at_z_A": 13.87, "symbols": "Rh Rh Rh Rh Rh Rh Rh Rh Rh Rh Rh Rh Rh Rh Rh Rh Rh Rh Rh Rh Rh Rh Rh Rh Rh Rh Rh Rh Rh Rh Rh Rh Rh Rh Rh Rh Rh Rh Rh Rh Rh Rh Rh Rh Rh Rh Rh Rh Rh Rh Rh Rh Rh Rh Rh Rh Rh Rh Rh Rh Rh Rh Rh Rh Rh Rh Rh Rh Rh Rh Rh Rh Rh Rh Rh Rh Rh Rh Rh Rh Rh Rh Rh Rh Rh Rh Rh Rh Rh Rh Rh Rh Rh Rh Rh Rh Rh Rh Rh Rh Rh Rh Rh Rh Rh Rh Rh Rh Rh Rh Rh Rh Rh Rh Rh Rh Rh Rh Rh Rh Rh Rh Rh Rh Rh Rh Rh Rh Rh Rh Rh Rh Rh Rh Rh Rh Rh Rh Rh Rh Rh Rh Rh Rh Rh Rh Rh Rh Rh Rh Rh Rh Rh Rh Rh Rh Rh Rh Rh Rh Rh Rh Rh Rh Rh Rh In", "lowest_form_A": [[1.34, 3.24, 0.0], [2.69, 1.21, 1.27], [2.69, 1.21, 26.48], [2.69, 7.7, 0.0], [4.03, 5.67, 1.27], [4.03, 5.67, 26.48], [4.03, 12.15, 0.0], [5.38, 10.12, 1.27], [5.38, 10.12, 26.48], [5.38, 7.7, 0.0], [6.72, 5.67, 1.27], [6.72, 5.67, 26.48], [6.72, 12.15, 0.0], [8.06, 10.12, 1.27], [8.06, 10.12, 26.48], [8.06, 7.7, 0.0], [9.41, 5.67, 1.27], [9.41, 5.67, 26.48], [9.41, 12.15, 0.0], [10.75, 10.12, 1.27], [10.75, 10.12, 26.48], [2.69, 3.65, 2.33], [1.34, 1.63, 3.51], [1.34, 4.05, 4.65], [2.68, 2.03, 5.8], [1.34, 0.01, 6.95], [1.34, 2.44, 8.1], [2.68, 0.42, 9.24], [2.67, 2.84, 10.39], [1.34, 0.83, 11.58], [2.75, 1.16, 13.9], [1.34, 0.85, 16.17], [2.66, 2.84, 17.35], [2.68, 0.42, 18.52], [1.34, 2.44, 19.65], [1.34, 0.0, 20.8], [2.68, 2.03, 21.96], [1.34, 4.05, 23.1], [1.34, 1.63, 24.24], [2.69, 3.65, 25.42], [4.03, 8.11, 2.33], [2.69, 6.08, 3.51], [2.69, 8.51, 4.65], [4.03, 6.48, 5.8], [2.68, 4.46, 6.94], [2.69, 6.89, 8.09], [4.03, 4.86, 9.24], [4.03, 7.29, 10.36], [2.68, 5.27, 11.56], [2.7, 7.72, 12.6], [4.01, 5.66, 13.88], [2.71, 7.72, 15.16], [2.66, 5.24, 16.18], [4.03, 7.28, 17.39], [4.03, 4.86, 18.51], [2.69, 6.89, 19.66], [2.68, 4.46, 20.8], [4.03, 6.48, 21.96], [2.69, 8.51, 23.1], [2.69, 6.08, 24.24], [4.03, 8.1, 25.42], [5.37, 12.56, 2.33], [4.03, 10.54, 3.51], [4.03, 12.97, 4.65], [5.37, 10.94, 5.8], [4.03, 8.92, 6.94], [4.03, 11.35, 8.09], [5.37, 9.32, 9.24], [5.37, 11.75, 10.37], [4.02, 9.74, 11.54], [4.06, 12.15, 12.62], [5.39, 10.13, 13.88], [4.0, 12.16, 15.15], [4.02, 9.75, 16.21], [5.37, 11.75, 17.38], [5.37, 9.31, 18.51], [4.03, 11.35, 19.66], [4.03, 8.91, 20.81], [5.36, 10.94, 21.94], [4.03, 12.97, 23.1], [4.03, 10.54, 24.24], [5.37, 12.56, 25.42], [6.72, 8.11, 2.33], [5.38, 6.09, 3.51], [5.37, 8.51, 4.65], [6.72, 6.49, 5.8], [5.37, 4.46, 6.94], [5.37, 6.89, 8.08], [6.72, 4.86, 9.24], [6.72, 7.3, 10.36], [5.37, 5.27, 11.55], [5.36, 7.71, 12.61], [6.7, 5.68, 13.88], [5.38, 7.71, 15.15], [5.37, 5.27, 16.2], [6.72, 7.29, 17.38], [6.72, 4.85, 18.51], [5.38, 6.89, 19.66], [5.37, 4.46, 20.81], [6.72, 6.48, 21.94], [5.37, 8.51, 23.1], [5.38, 6.08, 24.24], [6.72, 8.11, 25.42], [8.06, 12.56, 2.33], [6.72, 10.54, 3.51], [6.72, 12.97, 4.65], [8.06, 10.94, 5.79], [6.72, 8.91, 6.94], [6.72, 11.34, 8.08], [8.06, 9.32, 9.24], [8.06, 11.75, 10.36], [6.72, 9.73, 11.55], [6.73, 12.17, 12.61], [8.07, 10.12, 13.88], [6.71, 12.17, 15.15], [6.72, 9.73, 16.2], [8.06, 11.74, 17.39], [8.06, 9.32, 18.51], [6.72, 11.34, 19.66], [6.72, 8.91, 20.81], [8.06, 10.94, 21.96], [6.72, 12.97, 23.1], [6.72, 10.54, 24.24], [8.06, 12.56, 25.42], [9.4, 8.11, 2.33], [8.06, 6.09, 3.51], [8.06, 8.51, 4.65], [9.41, 6.48, 5.8], [8.06, 4.46, 6.94], [8.06, 6.89, 8.09], [9.41, 4.87, 9.24], [9.42, 7.3, 10.39], [8.07, 5.28, 11.54], [8.04, 7.69, 12.62], [9.34, 5.62, 13.9], [8.08, 7.7, 15.15], [8.07, 5.29, 16.21], [9.43, 7.3, 17.35], [9.41, 4.87, 18.52], [8.07, 6.89, 19.66], [8.06, 4.46, 20.81], [9.41, 6.48, 21.96], [8.06, 8.51, 23.1], [8.06, 6.08, 24.24], [9.4, 8.11, 25.42], [10.75, 12.56, 2.33], [9.4, 10.54, 3.51], [9.4, 12.97, 4.65], [10.75, 10.94, 5.8], [9.41, 8.92, 6.94], [9.4, 11.35, 8.09], [10.75, 9.33, 9.26], [10.75, 11.75, 10.38], [9.41, 9.72, 11.56], [9.39, 12.17, 12.6], [10.75, 10.31, 13.9], [9.38, 12.17, 15.16], [9.43, 9.7, 16.18], [10.75, 11.75, 17.37], [10.75, 9.33, 18.49], [9.4, 11.34, 19.66], [9.41, 8.92, 20.8], [10.75, 10.94, 21.95], [9.4, 12.96, 23.1], [9.4, 10.54, 24.24], [10.75, 12.56, 25.42], [1.34, 3.33, 13.22]], "top_of_the_easiest_route_A": [[1.34, 3.24, 0.0], [2.69, 1.21, 1.27], [2.69, 1.21, 26.48], [2.69, 7.7, 0.0], [4.03, 5.67, 1.27], [4.03, 5.67, 26.48], [4.03, 12.15, 0.0], [5.38, 10.12, 1.27], [5.38, 10.12, 26.48], [5.38, 7.7, 0.0], [6.72, 5.67, 1.27], [6.72, 5.67, 26.48], [6.72, 12.15, 0.0], [8.06, 10.12, 1.27], [8.06, 10.12, 26.48], [8.06, 7.7, 0.0], [9.41, 5.67, 1.27], [9.41, 5.67, 26.48], [9.41, 12.15, 0.0], [10.75, 10.12, 1.27], [10.75, 10.12, 26.48], [2.68, 3.65, 2.33], [1.34, 1.62, 3.51], [1.33, 4.04, 4.65], [2.67, 2.02, 5.79], [1.33, -0.01, 6.94], [1.33, 2.42, 8.1], [2.67, 0.39, 9.23], [2.68, 2.81, 10.37], [1.33, 0.74, 11.53], [2.75, 1.06, 13.83], [1.39, 0.92, 16.15], [2.72, 2.87, 17.45], [2.71, 0.45, 18.53], [1.36, 2.46, 19.67], [1.36, 0.02, 20.82], [2.7, 2.04, 21.97], [1.35, 4.07, 23.1], [1.35, 1.64, 24.24], [2.69, 3.65, 25.42], [4.03, 8.1, 2.33], [2.68, 6.08, 3.51], [2.68, 8.5, 4.65], [4.02, 6.47, 5.79], [2.67, 4.44, 6.94], [2.67, 6.87, 8.08], [4.01, 4.84, 9.24], [4.0, 7.27, 10.36], [2.69, 5.25, 11.55], [2.66, 7.65, 12.61], [4.01, 5.64, 13.91], [2.72, 7.73, 15.16], [2.73, 5.37, 16.29], [4.07, 7.35, 17.4], [4.07, 4.9, 18.52], [2.7, 6.92, 19.67], [2.7, 4.48, 20.82], [4.04, 6.5, 21.96], [2.7, 8.52, 23.11], [2.69, 6.09, 24.24], [4.03, 8.11, 25.42], [5.37, 12.56, 2.33], [4.03, 10.54, 3.51], [4.02, 12.96, 4.65], [5.36, 10.93, 5.8], [4.01, 8.9, 6.94], [4.02, 11.33, 8.08], [5.35, 9.3, 9.24], [5.33, 11.73, 10.4], [4.01, 9.71, 11.56], [4.01, 12.13, 12.8], [5.39, 10.13, 13.89], [2.34, 12.22, 15.0], [4.04, 9.82, 16.18], [5.37, 11.78, 17.36], [5.4, 9.36, 18.52], [4.06, 11.37, 19.68], [4.04, 8.94, 20.82], [5.38, 10.96, 21.96], [4.04, 12.98, 23.1], [4.04, 10.55, 24.24], [5.38, 12.57, 25.42], [6.71, 8.1, 2.33], [5.37, 6.08, 3.51], [5.36, 8.5, 4.64], [6.71, 6.47, 5.79], [5.36, 4.44, 6.94], [5.35, 6.87, 8.08], [6.69, 4.84, 9.24], [6.68, 7.26, 10.36], [5.34, 5.23, 11.58], [5.32, 7.68, 12.61], [6.69, 5.64, 13.9], [5.39, 7.72, 15.15], [5.38, 5.27, 16.2], [6.74, 7.31, 17.38], [6.75, 4.87, 18.52], [5.4, 6.92, 19.67], [5.39, 4.48, 20.82], [6.74, 6.5, 21.95], [5.38, 8.52, 23.1], [5.38, 6.09, 24.24], [6.72, 8.11, 25.42], [8.06, 12.56, 2.33], [6.71, 10.54, 3.51], [6.71, 12.96, 4.65], [8.04, 10.93, 5.8], [6.7, 8.9, 6.94], [6.69, 11.33, 8.09], [8.03, 9.3, 9.23], [8.02, 11.74, 10.37], [6.69, 9.71, 11.55], [6.7, 12.14, 12.63], [8.07, 10.1, 13.89], [6.7, 12.17, 15.16], [6.72, 9.75, 16.2], [8.08, 11.75, 17.38], [8.07, 9.33, 18.51], [6.74, 11.37, 19.66], [6.73, 8.94, 20.82], [8.07, 10.96, 21.95], [6.73, 12.98, 23.1], [6.73, 10.55, 24.24], [8.06, 12.57, 25.42], [9.4, 8.1, 2.33], [8.06, 6.08, 3.51], [8.05, 8.5, 4.65], [9.4, 6.47, 5.8], [8.05, 4.44, 6.94], [8.03, 6.87, 8.07], [9.38, 4.84, 9.23], [9.35, 7.26, 10.33], [8.04, 5.26, 11.55], [7.95, 7.67, 12.62], [9.35, 5.61, 13.88], [8.09, 7.71, 15.15], [8.09, 5.29, 16.2], [9.45, 7.32, 17.36], [9.43, 4.89, 18.51], [8.08, 6.92, 19.66], [8.08, 4.48, 20.81], [9.42, 6.5, 21.95], [8.07, 8.52, 23.1], [8.07, 6.1, 24.24], [9.41, 8.11, 25.42], [10.74, 12.56, 2.33], [9.4, 10.54, 3.51], [9.4, 12.96, 4.65], [10.73, 10.93, 5.79], [9.39, 8.9, 6.94], [9.38, 11.32, 8.08], [10.73, 9.3, 9.25], [10.72, 11.7, 10.36], [9.35, 9.75, 11.53], [9.38, 12.14, 12.62], [10.77, 10.16, 13.93], [9.42, 12.18, 15.16], [9.45, 9.71, 16.2], [10.77, 11.79, 17.38], [10.76, 9.35, 18.52], [9.42, 11.37, 19.66], [9.42, 8.94, 20.81], [10.76, 10.96, 21.96], [9.41, 12.98, 23.1], [9.41, 10.55, 24.24], [10.75, 12.57, 25.42], [1.22, 3.22, 12.7]]}, "run_times": ["search for forms and paths on the learned potential PET-MAD, 12 runs (107 to 168 atoms): 2 to 3,363 s each on 8 vCPUs (AMD EPYC, Intel Xeon).", "search for forms and paths on the learned potential PET-MAD, 2 runs (167 to 169 atoms): 1,252 to 4,880 s each on 16 vCPUs (AMD EPYC).", "force constants on the learned potential PET-MAD, from which DFT's optimiser starts, 10 runs (167 to 168 atoms): 50 to 215 s each on 8 vCPUs (AMD EPYC, Intel Xeon).", "r²SCAN relaxations of forms, paths and saddles in the DFT code, 11 runs (167 to 168 atoms): 13 to 61 s each on one H100.", "r²SCAN single point, with a search for lower electronic states, in the DFT code, 17 runs (107 to 168 atoms): 33 to 83 s each on one H100.", "PBEsol stresses of the perfect crystal, for its lattice, in the DFT code (1 atoms): 6 s on 16 vCPUs (AMD EPYC).", "PBEsol single point, with a search for lower electronic states, in the DFT code, 6 runs (167 to 168 atoms): 29 to 47 s each on one H100.", "RPBE stresses of the perfect crystal, for its lattice, in the DFT code (1 atoms): 5 s on 16 vCPUs (AMD EPYC).", "RPBE single point, with a search for lower electronic states, in the DFT code, 5 runs (167 to 168 atoms): 33 to 58 s each on one H100.", "r²SCAN single point, with a search for lower electronic states, in the DFT code, 2 runs (108 to 168 atoms): 39 to 84 s each on one H200.", "RPBE single point, with a search for lower electronic states, in the DFT code (168 atoms): 39 s on one H200.", "r²SCAN relaxations of forms, paths and saddles in the DFT code, 5 runs (107 to 108 atoms): 296 to 637 s each on 8 vCPUs (AMD EPYC 9755, Intel Xeon 6975P-C).", "PBEsol single point, with a search for lower electronic states, in the DFT code, 4 runs (107 to 108 atoms): 139 to 346 s each on 8 vCPUs (AMD EPYC, AMD EPYC 9755, Intel Xeon).", "RPBE single point, with a search for lower electronic states, in the DFT code, 4 runs (107 to 108 atoms): 259 to 370 s each on 8 vCPUs (AMD EPYC, AMD EPYC 9755, Intel Xeon)."]}